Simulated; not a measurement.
{"property": "local vibrational modes of a defect", "host": "β-Si₃N₄", "formula": "Si3N4", "defect": "Mg on a site of Si paired with an interstitial H", "symbol": "Mg_Si–H_i", "charge": "0", "space_group_of_the_host": "P6_3/m", "series": ["Local modes of an interstitial H paired with another defect, in β-Si₃N₄", "Local modes of Mg_Si–H_i in β-Si₃N₄, by charge", "Local modes of Mg_Si–H_i(0) across hosts"], "method": "Every value is calculated by DFT, and not measured, in the plane-wave PAW program VASP 6.6.1, and is in the meta-GGA r²SCAN unless it's under another method's name. The cell has 84 sites, on the lattice of r²SCAN in our DFT code, with one mean-value k-point, a cutoff of 500 eV and the PAW files H_GW, Mg, N_GW_new and Si. Each run began with a rough one in PBEsol. The form and spin that it starts from were the lowest at this charge in HSE06, in a search of many sites, shapes and spins in our DFT code, on an earlier build, in which this charge is stable for some Fermi levels. That leaves out states whose carrier spreads into the host's bands. Such a search misses a lower form in about 4% of cases. r²SCAN relaxed that start, and moved the light atom (H#1) by ±0.02 Å along three axes. The other force constants began as the perfect supercell's in r²SCAN, with guessed springs for new bonds. Those that a local mode needs were then calculated, by further moves along it, until at least 95% of it lay along calculated moves. That analysis is by our own code. To compare methods, the screened hybrid HSE06 and the GGAs PBEsol and RPBE were each set to relax the defect in that cell, and to move it there along the highest of those modes, up to three (only the highest of a degenerate set), allowing for a small change in their shape. All keep that one lattice. Each method's own would change its values. A stretch's anharmonic levels solve Schrödinger's equation on r²SCAN's curve along that mode alone. That leaves out its coupling to bends, rotation and the neighbours' own motion, which matters most for H between two atoms or in a strong hydrogen bond. There is no dispersion term, spin–orbit coupling, temperature or zero-point expansion of the lattice.", "lab_check": "For modes of H, r²SCAN passed a check against 43 measured lines, mostly stretches, in Si, Ge, III–V and II–VI compounds and oxides. Taking the anharmonic fundamental where one is given, it was 3.3% off on average and 12% at worst, and its changes between defects in one host were 15% off, with the right sign in all 61 that were over 3%. Ten of those stretches have only a harmonic value, which was 5% too high on average. With the same anharmonic shifts, HSE06 was about 4% off (mostly too high), PBEsol 6% (mostly too low) and RPBE 3%. Over both H and heavier atoms, 45 isotope shifts were 4.6% off. Most of the measured lines were read in abstracts, reviews and tables, and no mode in a gap of the host's bands was among them.", "known_error": "In 95 defects in oxides, nitrides and other crystals with wide gaps, a cell of about twice this size changed local modes by 0.5% on average and 2.6% at most, but for one that relaxed otherwise. A 2×2×2 k-mesh changed those of about 120 defects by 0.2% on average and 3% at most. Harder PAW files at 950 eV changed 115 defects' modes by 0.5% on average and 7% at most. Moving every atom changed three defects' by at most 0.2%. A mode near a band's edge can count as local in one cell and not in another, and one can be missed if it's weakly localised, above all in a gap, or if it lies mostly on a displaced neighbour. Under 1,000 cm⁻¹ HSE06's values, which come from its forces, are now and then rough. ", "definitions": "A local mode here lies outside the perfect crystal's phonon bands (over 1% above their top, or in a gap and 2.5% clear of them), and has at least 30% of its kinetic energy on the light atoms and their neighbours. The defect's other atoms may have modes of their own, which are given apart, and only where they were calculated and lie over 2% above the bands. The point group is that of the atoms within about 3 Å of the defect, to 0.05 Å. Modes that it makes degenerate are given as one, at their mean, since the cell's shape and its k-points can split them, and can lower the point group too. Wavenumbers are harmonic unless they're called anharmonic, and are for each element's commonest isotope. Whether a mode shows in infrared absorption or Raman scattering isn't calculated. A light atom's force constants and own wavenumbers are with every other atom held, along its three principal axes, and aren't lines of a spectrum. Its quartiles are those of the wavenumbers among which its kinetic energy along that axis is shared once all atoms move. Inside the host's bands these are rough, since they rest mostly on the perfect crystal's force constants, and are no sharp lines. A small v is a vacancy.", "structure_in_r²SCAN": {"shape": "One Mg lies on a 4-fold site of Si, with 4 N at 1.91 to 2.06 Å and 1 H at 2.11 Å. One H lies between the sites, with 1 N at 1.03 Å. Those two atoms are 2.11 Å apart.", "point_group": "Cs", "atoms_Å": {"H#1": "0.000 0.000 0.000", "N#2": "0.331 -0.976 0.001", "Mg#3": "2.111 0.062 -0.003", "Si#4": "-0.336 -1.584 -1.503", "Si#5": "-0.341 -1.580 1.506", "N#6": "3.530 -1.249 -0.008"}, "largest_force_left_eV/Å": 0.006}, "electrons_in_r²SCAN": {"net_spin_μB": 1, "moments_in_the_atoms'_spheres_μB": {"N#6": 0.48}, "least_gap_within_one_spin_at_the_k_point_eV": 0.61, "energies_of_other_net_spins_above_it_unrelaxed_eV": {"3 μB": 5.49}}, "top_of_the_host's_phonon_bands_in_r²SCAN": "1121 cm⁻¹, from the force constants of a perfect cell of 168 sites. Those lack the long-range field of the longest longitudinal optical waves, which may lie higher, or in a gap. Without that field a gap among the optical bands can also close, and a mode in it then isn't listed.", "local_modes": [{"r²SCAN_wavenumber_cm⁻¹": 3303, "degeneracy": 1, "lies": "195% above the host's phonon bands", "motion": "It mainly stretches N#2–H#1.", "shares_of_its_kinetic_energy": {"H#1": 0.94, "N#2": 0.06}, "moves_for_a_longest_of_1": {"H#1": "-0.32 0.95 0.00", "N#2": "0.02 -0.07 0.00"}, "changes_of_bonds_with_those_moves": {"H#1–N#2": 1.07, "H#1–Mg#3": 0.29}, "direction_of_H#1's_move": "90° from the c axis", "isotopes_in_r²SCAN": [{"change": "D in place of H at H#1", "wavenumber_cm⁻¹": 2409, "shift_cm⁻¹": -893.2, "ratio_of_H's_to_D's": 1.371}, {"change": "¹⁵N in place of ¹⁴N at N#2", "wavenumber_cm⁻¹": 3296, "shift_cm⁻¹": -6.9}], "anharmonic_in_r²SCAN": {"fundamental_cm⁻¹": 3156, "change_from_the_harmonic_%": -4.4, "first_overtone_cm⁻¹": 6164, "fundamental_with_D_cm⁻¹": 2331, "ratio_of_H's_to_D's": 1.354, "change_in_N#2–H#1_in_Å_and_energy_in_eV": ["-0.265 2.533", "-0.133 0.447", "0.000 0.000", "0.133 0.252", "0.265 0.782", "0.398 1.388"]}, "by_method_cm⁻¹": {"r²SCAN": 3303, "HSE06": 3359, "PBEsol": 3204, "RPBE": 3266}, "methods'_range_as_%_of_their_mean": 4.7}, {"r²SCAN_wavenumber_cm⁻¹": 1152, "degeneracy": 1, "lies": "3% above the host's phonon bands, but so near them that the longest longitudinal optical waves, which the cell lacks, may reach it", "motion": "H#1 moves across its bond to N#2: a bend, or wag.", "shares_of_its_kinetic_energy": {"H#1": 0.67, "N#2": 0.17}, "moves_for_a_longest_of_1": {"H#1": "-0.02 -0.01 -1.00", "N#2": "0.00 0.00 0.14"}, "direction_of_H#1's_move": "1° from the c axis", "isotopes_in_r²SCAN": [{"change": "D in place of H at H#1", "no_value": "It then mixes with other modes, or no longer counts as local."}, {"change": "¹⁵N in place of ¹⁴N at N#2", "wavenumber_cm⁻¹": 1146, "shift_cm⁻¹": -6.5}], "by_method_cm⁻¹": {"r²SCAN": 1152, "HSE06": 1162, "PBEsol": 1100, "RPBE": 1125}, "methods'_range_as_%_of_their_mean": 5.5}, {"r²SCAN_wavenumber_cm⁻¹": 768, "degeneracy": 1, "lies": "in the gap between the host's phonon bands, from 735 to 854 cm⁻¹, but so near them that the longest longitudinal optical waves, which the cell lacks, may reach it", "motion": "It's mostly a motion of other atoms, with under a tenth of its kinetic energy on H#1.", "shares_of_its_kinetic_energy": {"N#2": 0.43, "Si#5": 0.15, "Si#4": 0.13, "N#6": 0.03}, "moves_for_a_longest_of_1": {"H#1": "0.05 -0.41 0.09", "N#2": "-0.73 -0.68 0.05", "Mg#3": "0.09 0.02 0.00", "Si#4": "0.17 0.23 0.26", "Si#5": "0.20 0.24 -0.28", "N#6": "-0.23 0.10 -0.01"}, "isotopes_in_r²SCAN": [{"change": "¹⁵N in place of ¹⁴N at N#2", "wavenumber_cm⁻¹": 757, "shift_cm⁻¹": -10.5}], "by_method_cm⁻¹": {"r²SCAN": 768, "HSE06": 769, "PBEsol": 754, "RPBE": 759}, "methods'_range_as_%_of_their_mean": 2.0}], "modes_above_the_bands_on_the_defect's_other_atoms": [{"r²SCAN_wavenumber_cm⁻¹": 1203, "atom_with_the_largest_share": "N (43%), 2.7 Å from the nearest light atom, with Si at 1.64 Å, Si at 1.65 Å and Mg at 1.91 Å"}, {"r²SCAN_wavenumber_cm⁻¹": 1182, "atom_with_the_largest_share": "N (43%), 2.7 Å from the nearest light atom, with Si at 1.65 Å, Si at 1.66 Å and Mg at 1.91 Å"}], "light_atoms_in_r²SCAN": [{"atom": "H#1", "neighbours_Å": {"N#2": 1.03, "Mg#3": 2.112}, "angle_between_them_°": 73, "principal_axes": [{"axis": "-0.31 0.95 0.00", "force_constant_eV/Å²": 37.9, "own_wavenumber_cm⁻¹": 3200, "quartiles_cm⁻¹": [3300, 3300, 3300]}, {"axis": "0.07 0.02 1.00", "force_constant_eV/Å²": 4.24, "own_wavenumber_cm⁻¹": 1069, "quartiles_cm⁻¹": [1010, 1150, 1150]}, {"axis": "0.95 0.31 -0.07", "force_constant_eV/Å²": 3.98, "own_wavenumber_cm⁻¹": 1037, "quartiles_cm⁻¹": [1040, 1080, 1100]}], "harmonic_zero_point_energy_saved_by_D_meV": 94}], "bonds_by_method_Å": {"H#1–N#2": {"r²SCAN": 1.03, "HSE06": 1.028, "PBEsol": 1.043, "RPBE": 1.035}}, "host_crystal": {"primitive_cell_Å": ["0.0000 0.0000 -2.9061", "3.8027 -6.5865 0.0000", "-7.6055 0.0000 0.0000"], "supercell_matrices": {"84 sites": [[2, 1, 0], [2, -1, -1], [-2, 0, -1]]}}, "run_times": ["r²SCAN relaxation, force constants and local modes, in VASP, in the small cell (85 atoms): 4,499 s on 16 vCPUs (Intel Xeon).", "HSE06 relaxation and displacements, in VASP, in the small cell (85 atoms): 1,888 s on 32 vCPUs (AMD EPYC).", "PBEsol relaxation and displacements, in VASP, in the small cell (85 atoms): 495 s on 16 vCPUs (AMD EPYC).", "RPBE relaxation and displacements, in VASP, in the small cell (85 atoms): 595 s on 16 vCPUs (AMD EPYC).", "r²SCAN single point at another spin, in VASP, in the small cell (85 atoms): 170 s on 16 vCPUs (AMD EPYC)."]}